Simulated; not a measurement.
{"title": "Electromigration barriers: the divacancy in Cu2Al3", "crystal": {"formula": "Cu2Al3", "structure": "D513", "space group": "P-3m1 (164)", "r²SCAN conventional cell's edges in Å, and its angles": [4.102, 4.102, 4.992, 90.0, 90.0, 120.0]}, "method": "Plane-wave PAW DFT in our DFT code, in a periodic cell of 135 sites, at the perfect crystal's lattice at 0 K, with no spin–orbit coupling or zero-point energy. The learned potential PET-MAD proposed the starting structures, and gives none of the values. Structures and vibrations are r²SCAN's, without spin, with 0.25 eV of Gaussian smearing and k-points about 0.26 Å⁻¹ apart. Energies are single points on an interpolated mesh that is three times as fine, extrapolated from 0.15 eV of smearing to none, each with a search for lower electronic and magnetic states at 0.29 Å⁻¹. PBEsol and RPBE take those structures, scaled to their own volumes of the crystal. The smooth cutoff's middle is 450 eV in r²SCAN and 360 eV in the others. Each energy is corrected to zero pressure, by r²SCAN's stress and bulk modulus. The vibrations of form 2, form 3, the saddle of hop 6, the saddle of hop 11, the saddle of hop 12, the saddle of hop 14 and the saddle of hop 15 were run separately, in 135 minutes on an H100, and aren't among its listed runs.", "lab_check": "This method missed its lab check. The main method differed from the measured values of 12 energies of vacancies' formation and migration by 12% on average; 5 elements' activation energies of self-diffusion by 3% on average; 5 elements' diffusion coefficients at high temperatures by a factor of 6.9 on average (all too low); 7 tracers' activation energies in compounds by 27% on average (5 too high); and 4 tracers' diffusion coefficients in compounds by a factor of 110 on average (all too low). Those are in Al, Co, Cu, Mo, MoSi2, Ni2Si, Ni3Al, NiAl, TiAl and W, and we found no firm value for Ru, Rh or Ir. Only the compounds' tracers were outside our limits. Compounds were taken as exactly stoichiometric, though a slight excess of one element can move their energies by more than these misses.", "our_tests": "In r²SCAN, in five or six crystals of high symmetry, cells of over twice the size moved 24 single defects' formation energies by 2% on average (0.13 eV at most), and 10 vacancies' barriers by 2% (0.08 eV). One of those cells' 9 searches for an interstitial missed its lowest form, by 0.2 eV. Denser k-points moved such energies by under 1% on average, and prefactors by up to threefold. A second search, on another potential, repeated 20 of 20 defects' barriers, and VASP's single points differed on 13 by under 1% on average (0.04 eV at most). A search can still miss a lower form or route. ", "about": "As this defect travels it carries 1 Al atom the other way and 1 Cu atom the other way. A migration barrier is the highest saddle of the lowest route found on which the defect advances without end, over the lowest form that has the same atoms, which needn't lie on that route. How much it carries depends on its number too, so the activation energy adds its formation energy, with atoms taken from or given to the bulk. That is an effective energy at 300 °C, with the chemical potentials that the bulk's single defects set at the exact composition. Rates are from classical harmonic transition-state theory, with the forms in equilibrium with each other, and are poor for barriers under about 0.15 eV. All methods use r²SCAN's vibrations of all the free atoms, in which any mode under 1.0 THz counts as that, but for a saddle's unstable one. Diffusion is that of a walk on the listed hops. A hop with no prefactor of its own takes that of r²SCAN's limiting one, and a form with no vibrations of its own takes the entropy of r²SCAN's lowest. The walk's count of parallel paths can be threefold off. The temperatures stand for a working chip, an accelerated test and the hottest step in making its wiring, at zero pressure. The current's force isn't calculated here. Lengths are in Å, volumes in Å³, charges in e and moments in μB. Directions have three indices. Bader charges are rough, and are left out where the program found their basins unstable. In r²SCAN the divacancy rests at 0 K as 2 × Cu vacancy and Cu on Al's site, which is 0.19 eV lower, and its barrier counts from there.", "search": {"about": "The potential tried hops of near atoms of either element into an empty site, and of two in a chain where one alone fell back. The defect had to stay within about 5 Å across, with at most three further misplaced atoms or empty sites. It sought no saddle over 7 eV. r²SCAN screened the likely hops by single points, and refined the lowest routes by climbing-image elastic bands.", "on the potential": {"forms": 297, "elastic bands": 589}, "in r²SCAN": {"single points": 57, "relaxations": 16, "elastic bands": 16}}, "effective formation energy of its lowest form, eV": {"r²SCAN": 0.58, "PBEsol": 0.36, "RPBE": 0.27, "spread": "0.30 eV, or 75% of their mean size"}, "binding energy of form 1 against its parts far apart (2 × Cu vacancy and Cu on Al's site), in eV, positive if bound": {"r²SCAN": 0.21, "PBEsol": 0.27, "RPBE": 0.2}, "supercell": [[6.1526, -10.6565, 0.0], [-6.1526, -10.6565, 0.0], [0.0, 0.0, -14.975]], "perfect crystal, in r²SCAN": {"Al": {"mean Bader charge": 1.52, "mean Bader volume": 8.97}, "Cu": {"mean Bader charge": -2.29, "mean Bader volume": 22.9}}, "forms, with energies over each method's lowest": [{"form": 1, "energy, eV": {"r²SCAN": 0.0, "PBEsol": 0.0, "RPBE": 0.01}, "in r²SCAN": {"parts": [{"part": "Cu vacancy", "neighbours": {"Al": "2 at 2.29, 1 at 2.35, 4 at 2.41", "Cu": "1 at 2.49, 3 at 2.84"}, "neighbours in the perfect cell": {"Al": "1 at 2.45, 3 at 2.50, 4 at 2.55", "Cu": "3 at 2.85"}, "neighbours' mean Bader charges": {"Al": 1.27, "Cu": -2.19}}, {"part": "Cu vacancy", "neighbours": {"Al": "2 at 2.19, 1 at 2.28, 1 at 2.37, 1 at 2.43, 2 at 2.50", "Cu": "1 at 2.57, 2 at 2.84, 1 at 2.90"}, "neighbours in the perfect cell": {"Al": "1 at 2.45, 3 at 2.50, 4 at 2.55", "Cu": "3 at 2.85"}, "neighbours' mean Bader charges": {"Al": 1.24, "Cu": -2.13}}, {"part": "Cu on Al's site", "site's multiplicity and symmetry": "2, 3m.", "neighbours": {"Al": "1 at 2.49, 2 at 2.53, 2 at 2.64, 1 at 2.80", "Cu": "1 at 2.53, 2 at 2.57"}, "Bader charge": -1.09, "Bader volume": 19.7}], "the parts' distances from each other, from an antisite's lattice site": [4.14, 2.45, 2.55], "structure": {"elements, in order": "Al80Cu53", "positions": [[0.171, -14.0214, -9.7176], [1.7787, -12.8674, -6.9263], [0.0096, -14.1185, -5.0068], [0.0072, -11.8447, -3.3751], [2.0499, -13.0242, -1.7674], [0.0084, -14.1947, -0.0066], [0.0035, -11.8426, -13.2453], [2.0281, -13.0115, -11.6207], [-2.014, -10.6779, -9.9025], [-2.0099, -8.2836, -8.2269], [-0.0054, -9.7802, -6.7834], [-1.9762, -10.6996, -5.0025], [-2.0405, -8.2858, -3.2465], [0.0014, -9.4802, -1.7703], [-2.0374, -10.6644, -0.0112], [-2.0428, -8.2898, -13.2193], [0.0005, -9.4937, -11.7383], [-4.1043, -7.1025, -9.9595], [2.0967, -15.3273, -8.2223], [-2.0556, -5.9275, -6.7329], [-4.0978, -7.0951, -4.9986], [2.0583, -15.3849, -3.2524], [-2.0534, -5.921, -1.7466], [-4.1008, -7.1007, 0.0073], [2.0456, -15.3771, -13.2104], [-2.0701, -5.9202, -11.7224], [1.974, -10.8983, -9.7176], [2.0132, -8.2918, -8.2172], [4.0946, -9.492, -6.7469], [1.9775, -10.71, -5.0067], [2.0455, -8.287, -3.2423], [4.1018, -9.4754, -1.7572], [2.0428, -10.6708, -0.0066], [2.0493, -8.2992, -13.1995], [4.0991, -9.4807, -11.723], [0.0063, -7.0973, -10.0005], [0.0069, -4.7403, -8.2324], [2.0676, -5.93, -6.7265], [0.0056, -7.1038, -5.0217], [0.0024, -4.7377, -3.2464], [2.0535, -5.9219, -1.7335], [0.0024, -7.1023, 0.0038], [-0.0021, -4.7351, -13.2057], [2.0608, -5.9261, -11.6974], [-2.1574, -3.4907, -9.9413], [4.0679, -11.913, -8.2223], [0.0038, -2.3604, -6.7329], [-2.04, -3.5585, -5.0104], [4.0985, -11.851, -3.2523], [-0.0008, -2.3656, -1.7465], [-2.0609, -3.5464, 0.0089], [4.0855, -11.8439, -13.2104], [-0.0097, -2.3516, -11.7224], [4.1079, -7.1079, -9.9663], [-2.0667, -15.3586, -8.2172], [0.0133, -16.561, -6.7469], [4.0958, -7.1009, -4.9965], [-2.0548, -15.3889, -3.2423], [0.0026, -16.5755, -1.7572], [4.1018, -7.1045, 0.0118], [-2.0424, -15.3862, -13.1995], [0.0058, -16.5706, -11.7229], [2.0479, -3.5612, -10.0006], [-4.0854, -11.8785, -8.2269], [-1.7871, -12.8662, -6.7833], [2.0531, -3.5573, -5.0214], [-4.0988, -11.851, -3.2465], [-2.0435, -13.0221, -1.7703], [2.0502, -3.5553, 0.0038], [-4.0965, -11.8469, -13.2193], [-2.0322, -13.0146, -11.7382], [-0.0029, 0.0012, -9.9595], [-0.0126, -18.9377, -8.2465], [-4.092, -9.4782, -6.7482], [-0.0061, -0.0081, -4.9985], [-0.0024, -18.9436, -3.2573], [-4.1002, -9.4734, -1.763], [-0.0028, -0.0027, 0.0073], [-0.001, -18.9444, -13.2211], [-4.0916, -9.4783, -11.7259], [-0.0327, -11.8217, -8.2811], [0.0021, -11.8418, -0.8603], [2.074, -13.0381, -4.2632], [-0.0246, -11.8264, -10.8113], [2.0536, -13.0263, -14.1475], [-2.0321, -8.3205, -5.7818], [0.0152, -9.4367, -9.2334], [-2.0512, -8.2903, -0.7901], [0.003, -9.4532, -4.2375], [-2.0526, -8.2993, -10.7637], [0.0015, -9.4634, -14.195], [2.0386, -15.3451, -5.7868], [-2.048, -5.8967, -9.1954], [2.0516, -15.3939, -0.7938], [-2.0424, -5.9223, -4.1927], [2.0235, -15.3916, -10.7498], [-2.0501, -5.9177, -14.1758], [2.033, -8.3367, -5.7813], [4.0452, -9.5126, -9.1986], [2.0518, -8.2939, -0.7794], [4.078, -9.4844, -4.215], [2.0541, -8.3552, -10.7289], [4.0982, -9.4741, -14.1859], [0.0047, -4.7389, -5.7945], [2.059, -5.925, -9.1793], [-0.0056, -4.733, -0.7795], [2.047, -5.9182, -4.1784], [-0.0395, -4.7135, -10.7541], [2.0535, -5.9219, -14.1539], [4.0542, -11.8539, -5.7868], [-0.019, -2.3825, -9.1954], [4.103, -11.8407, -0.7937], [0.0058, -2.3744, -4.1927], [4.087, -11.8176, -10.7498], [-0.0019, -2.3701, -14.1758], [-2.018, -15.3531, -5.7814], [0.0065, -16.5079, -9.1985], [-2.0456, -15.3909, -0.7794], [-0.0015, -16.5503, -4.215], [-1.9913, -15.3623, -10.7289], [-0.0003, -16.5731, -14.1859], [-4.0645, -11.8409, -5.7818], [-2.0743, -13.0558, -9.2334], [-4.1002, -11.8394, -0.7901], [-2.0661, -13.0369, -4.2375], [-4.0932, -11.8338, -10.7637], [-2.0579, -13.0306, -14.1949], [-0.0003, -18.9448, -5.793], [-4.0903, -9.4791, -9.1877], [0.0028, -18.9466, -0.7936], [-4.0799, -9.4851, -4.2212], [0.0083, -18.9498, -10.7851], [-4.097, -9.4752, -14.1923]]}}}, {"form": 2, "energy, eV": {"r²SCAN": 0.02, "PBEsol": 0.0, "RPBE": 0.0}, "in r²SCAN": {"parts": ["Cu vacancy", "Cu vacancy", {"part": "Cu on Al's site", "site's multiplicity and symmetry": "2, 3m."}], "the parts' distances from each other, from an antisite's lattice site": [4.14, 2.55, 4.78], "its vibrations' entropy over form 1's, with thermal expansion, in k": 0.3, "its share of these defects at 300 °C": 0.53}}, {"form": 3, "energy, eV": {"r²SCAN": 0.03, "PBEsol": 0.02, "RPBE": 0.02}, "in r²SCAN": {"parts": ["Cu vacancy", "Cu vacancy", {"part": "Cu on Al's site", "site's multiplicity and symmetry": "2, 3m."}], "the parts' distances from each other, from an antisite's lattice site": [4.1, 2.55, 2.55], "its vibrations' entropy over form 1's, with thermal expansion, in k": 0.0, "its share of these defects at 300 °C": 0.14}}, {"form": 4, "energy, eV": {"r²SCAN": 0.13, "PBEsol": 0.13, "RPBE": 0.14}, "in r²SCAN": {"parts": ["Cu vacancy", "Cu vacancy", {"part": "Cu on Al's site", "site's multiplicity and symmetry": "2, 3m."}], "the parts' distances from each other, from an antisite's lattice site": [4.1, 2.45, 4.78]}}, {"form": 5, "energy, eV": {"r²SCAN": 0.19, "PBEsol": 0.4, "RPBE": 0.22}, "in r²SCAN": {"parts": [{"part": "Al vacancy", "site's multiplicity and symmetry": "1, -3m."}, "Cu vacancy"], "the parts' distances from each other": [4.82]}}, {"form": 6, "energy, eV": {"r²SCAN": 0.31, "PBEsol": 0.35, "RPBE": 0.3}, "in r²SCAN": {"parts": [{"part": "Al vacancy", "site's multiplicity and symmetry": "2, 3m."}, "Cu vacancy"], "the parts' distances from each other": [2.45]}}, {"form": 7, "energy, eV": {"r²SCAN": 0.38, "PBEsol": 0.47, "RPBE": 0.4}, "in r²SCAN": {"parts": [{"part": "Al vacancy", "site's multiplicity and symmetry": "2, 3m."}, "Cu vacancy"], "the parts' distances from each other": [2.55]}}, {"form": 8, "energy, eV": {"r²SCAN": 0.41, "PBEsol": 0.61, "RPBE": 0.43}, "in r²SCAN": {"parts": [{"part": "Al vacancy", "site's multiplicity and symmetry": "1, -3m."}, "Cu vacancy"], "the parts' distances from each other": [2.5]}}, {"form": 9, "energy, eV": {"r²SCAN": 0.47, "PBEsol": 0.44, "RPBE": 0.35}, "in r²SCAN": {"parts": [{"part": "Al vacancy", "site's multiplicity and symmetry": "2, 3m."}, "Cu vacancy", "Cu vacancy", {"part": "Cu interstitial", "neighbours": {"Al": "2 at 2.47, 4 at 2.49 to 2.51, 1 at 2.52", "Cu": "1 at 2.80, 1 at 2.82, 1 at 2.85, 1 at 2.89"}}], "the parts' distances from each other": [2.45, 2.55, 2.55, 4.14, 2.97, 2.96]}}, {"form": 10, "energy, eV": {"r²SCAN": 0.51, "PBEsol": 0.54, "RPBE": 0.46}, "in r²SCAN": {"parts": ["Cu vacancy", "Cu vacancy", {"part": "Cu on Al's site", "site's multiplicity and symmetry": "1, -3m."}], "the parts' distances from each other, from an antisite's lattice site": [5.0, 2.5, 2.5]}}, {"form": 11, "energy, eV": {"r²SCAN": 0.52, "PBEsol": 0.54, "RPBE": 0.46}, "in r²SCAN": {"parts": ["Cu vacancy", "Cu vacancy", {"part": "Cu on Al's site", "site's multiplicity and symmetry": "1, -3m."}], "the parts' distances from each other, from an antisite's lattice site": [4.1, 2.5, 2.5]}}, {"form": 12, "energy, eV": {"r²SCAN": 0.52, "PBEsol": 0.59, "RPBE": 0.45}, "in r²SCAN": {"parts": [{"part": "Al vacancy", "site's multiplicity and symmetry": "2, 3m."}, "Cu vacancy", "Cu vacancy", {"part": "Cu interstitial", "neighbours": {"Al": "3 at 2.49, 2 at 2.52, 2 at 2.55", "Cu": "2 at 2.83, 1 at 2.87, 1 at 2.91"}}], "the parts' distances from each other": [2.55, 4.78, 2.44, 4.14, 2.93, 2.95]}}, {"form": 13, "energy, eV": {"r²SCAN": 0.54, "PBEsol": 0.53, "RPBE": 0.43}, "in r²SCAN": {"parts": [{"part": "Al vacancy", "site's multiplicity and symmetry": "2, 3m."}, "Cu vacancy", "Cu vacancy", {"part": "Cu interstitial", "neighbours": {"Al": "1 at 2.49, 2 at 2.51, 2 at 2.55, 1 at 2.57, 1 at 2.60, 1 at 2.69", "Cu": "1 at 2.79, 2 at 2.90, 1 at 2.92"}}], "the parts' distances from each other": [2.55, 4.78, 4.76, 4.14, 2.9, 2.89]}}, {"form": 14, "energy, eV": {"r²SCAN": 0.62, "PBEsol": 0.54, "RPBE": 0.45}, "in r²SCAN": {"parts": [{"part": "Al vacancy", "site's multiplicity and symmetry": "2, 3m."}, "Cu vacancy", "Cu vacancy", {"part": "Cu interstitial", "neighbours": {"Al": "2 at 2.48, 3 at 2.53, 2 at 2.55", "Cu": "1 at 2.85, 2 at 2.87, 2 at 2.91"}}], "the parts' distances from each other": [2.45, 2.55, 2.48, 4.14, 2.98, 5.03]}}, {"form": 15, "energy, eV": {"r²SCAN": 0.68, "PBEsol": 0.75, "RPBE": 0.6}, "in r²SCAN": {"parts": [{"part": "Al vacancy", "site's multiplicity and symmetry": "2, 3m."}, "Cu vacancy", "Cu vacancy", {"part": "Cu interstitial", "neighbours": {"Al": "3 at 2.49, 1 at 2.54, 2 at 2.56, 1 at 2.59", "Cu": "1 at 2.81, 2 at 2.88, 1 at 2.94, 1 at 2.97"}}], "the parts' distances from each other": [2.55, 4.78, 2.44, 4.14, 2.93, 5.0]}}], "hops, with energies likewise": [{"hop": 1, "from form": 7, "to form": 6, "moves": ["Al goes 1.98 Å along about ⟨1-11⟩, from Al's site to Al's site"], "saddle, eV": {"r²SCAN": 0.47, "PBEsol": 0.49, "RPBE": 0.41}}, {"hop": 2, "from form": 9, "to form": 9, "moves": ["Al goes 1.71 Å along about ⟨121⟩, from Al's site to Al's site"], "saddle, eV": {"r²SCAN": 0.54, "PBEsol": 0.5, "RPBE": 0.38}}, {"hop": 3, "from form": 13, "to form": 9, "moves": ["Al goes 1.76 Å along about ⟨1-11⟩, from Al's site to Al's site"], "saddle, eV": {"r²SCAN": 0.61, "PBEsol": 0.57, "RPBE": 0.45}}, {"hop": 4, "from form": 12, "to form": 9, "moves": ["Al goes 2.15 Å along about ⟨21-1⟩, from Al's site to Al's site"], "saddle, eV": {"r²SCAN": 0.65, "PBEsol": 0.64, "RPBE": 0.5}}, {"hop": 5, "from form": 8, "to form": 7, "moves": ["Al goes 2.54 Å along about ⟨121⟩, from Al's site to Al's site"], "saddle, eV": {"r²SCAN": 0.75, "PBEsol": 0.81, "RPBE": 0.65}}, {"hop": 6, "from form": 1, "to form": 7, "moves": ["Cu goes 2.59 Å along about ⟨001⟩, from Al's site to Cu's site"], "saddle, eV": {"r²SCAN": 0.83, "PBEsol": 0.87, "RPBE": 0.65}, "r²SCAN Vineyard prefactor from form 1, THz": 1.1}, {"hop": 7, "from form": 14, "to form": 15, "moves": ["Al goes 2.2 Å along about ⟨1-11⟩, from Al's site to Al's site"], "saddle, eV": {"r²SCAN": 0.84, "PBEsol": 0.81, "RPBE": 0.66}}, {"hop": 8, "from form": 15, "to form": 2, "moves": ["Cu goes 2.47 Å, from off the sites to Al's site"], "saddle, eV": {"r²SCAN": 0.91, "PBEsol": 0.95, "RPBE": 0.75}}, {"hop": 9, "from form": 1, "to form": 14, "moves": ["Cu goes 2.46 Å along about ⟨-221⟩, from Al's site to off the sites"], "saddle, eV": {"r²SCAN": 0.9, "PBEsol": 0.88, "RPBE": 0.74}}, {"hop": 10, "from form": 2, "to form": 12, "moves": ["Cu goes 2.49 Å, from Al's site to off the sites"], "saddle, eV": {"r²SCAN": 0.92, "PBEsol": 0.93, "RPBE": 0.76}, "r²SCAN Vineyard prefactor from form 1, THz": 2.2}, {"hop": 11, "from form": 13, "to form": 1, "moves": ["Cu goes 2.47 Å along about ⟨-221⟩, from off the sites to Al's site", "Al goes 1.99 Å along about ⟨1-11⟩, from Al's site to Al's site"], "saddle, eV": {"r²SCAN": 0.92, "PBEsol": 0.83, "RPBE": 0.68}, "r²SCAN Vineyard prefactor from form 1, THz": 6.2}, {"hop": 12, "from form": 1, "to form": 9, "moves": ["Cu goes 2.58 Å, from Al's site to off the sites"], "saddle, eV": {"r²SCAN": 0.93, "PBEsol": 0.94, "RPBE": 0.77}, "r²SCAN Vineyard prefactor from form 1, THz": 2.1}, {"hop": 13, "from form": 8, "to form": 10, "moves": ["Cu goes 2.45 Å, from Cu's site to Al's site"], "saddle, eV": {"r²SCAN": 0.95, "PBEsol": 1.02, "RPBE": 0.82}, "r²SCAN Vineyard prefactor from form 1, THz": 0.79}, {"hop": 14, "from form": 8, "to form": 11, "moves": ["Cu goes 2.4 Å, from Cu's site to Al's site"], "saddle, eV": {"r²SCAN": 0.98, "PBEsol": 1.04, "RPBE": 0.83}, "r²SCAN Vineyard prefactor from form 1, THz": 0.99}, {"hop": 15, "from form": 1, "to form": 6, "moves": ["Cu goes 2.62 Å along about ⟨-221⟩, from Al's site to Cu's site"], "saddle, eV": {"r²SCAN": 1.02, "PBEsol": 0.96, "RPBE": 0.8}, "r²SCAN Vineyard prefactor from form 1, THz": 12.0}], "directions": {"in the basal plane": {"the hops in one period of r²SCAN's route, each in some orientation and sense": [10, 4, 2, 4, 10, 8, 7, 9, 6, 5, 5, 6, 9, 7, 8, 10, 4, 2, 4, 10, 8, 7, 9, 6, 5, 5, 6, 9, 7, 8], "limiting hop": {"r²SCAN": 10, "PBEsol": 6, "RPBE": 11}, "migration barrier, eV": {"r²SCAN": 0.92, "PBEsol": 0.87, "RPBE": 0.68, "spread": "0.24 eV, or 29% of their mean size"}, "each method's limiting saddle over the plain divacancy, eV": {"r²SCAN": 0.73, "PBEsol": 0.47, "RPBE": 0.45}, "activation energy, with its formation, eV": {"r²SCAN": 1.5, "PBEsol": 1.24, "RPBE": 0.95, "spread": "0.54 eV, or 44% of their mean size"}, "r²SCAN migration volume": 5.2, "rates": {"r²SCAN unstable mode, i THz": 2.2, "r²SCAN Vineyard prefactor from form 1, in the fixed cell, THz": 2.2, "prefactor with thermal expansion, as used, THz": 16.0, "prefactor in a method with another limiting hop or lowest form, from r²SCAN's vibrations of those, with thermal expansion, as used, THz": {"PBEsol": 5.5, "RPBE": 20.0}, "log10 of the passages over one such saddle each way, per second, over the number of defects in the lowest form": {"100 °C": {"r²SCAN": 0.8, "PBEsol": 1.0, "RPBE": 4.1, "spread": 3.3}, "300 °C": {"r²SCAN": 5.1, "PBEsol": 5.1, "RPBE": 7.3, "spread": 2.2}, "400 °C": {"r²SCAN": 6.3, "PBEsol": 6.2, "RPBE": 8.2, "spread": 2.0}}}, "log10 of the defect's own diffusion coefficient at 300 °C, in cm²/s": {"r²SCAN": -10.9, "PBEsol": -11.2, "RPBE": -9.4}, "limiting saddle, in r²SCAN": {"moving atoms": [{"element": "Cu", "off the straight line": 0.16, "neighbours": {"Al": "1 at 2.36, 1 at 2.42, 1 at 2.45, 1 at 2.74, 1 at 2.89", "Cu": "2 at 2.53"}, "Bader charge": -1.07, "Bader volume": 19.5}], "structure": {"elements, in order": "Al80Cu53", "positions": [[0.0588, -14.1982, -10.0866], [2.1646, -12.8616, -6.7901], [0.1395, -14.2513, -5.1759], [0.0074, -11.8479, -3.2369], [2.052, -13.0277, -1.7371], [0.0157, -14.2111, 0.015], [0.0023, -11.8532, -13.1932], [2.0416, -13.0001, -11.5859], [-2.0332, -10.671, -9.9104], [-2.0174, -8.278, -8.2379], [-0.0066, -9.6066, -6.7986], [-2.0281, -10.6623, -5.0065], [-2.0321, -8.2774, -3.2514], [-0.0025, -9.4777, -1.7536], [-2.0504, -10.6622, 0.0011], [-2.037, -8.2881, -13.2237], [-0.0047, -9.522, -11.7265], [-4.0981, -7.1145, -9.9755], [1.9561, -15.1958, -8.1683], [-2.1745, -5.869, -6.7505], [-4.1054, -6.9851, -5.0347], [2.0455, -15.3724, -3.3668], [-2.0654, -5.9148, -1.7661], [-4.1002, -7.0895, -0.0025], [2.056, -15.3859, -13.2207], [-2.0633, -5.9247, -11.7306], [1.9762, -10.9263, -9.6418], [2.0178, -8.3094, -8.2267], [4.1068, -9.4515, -6.7314], [2.0572, -10.6446, -4.9778], [2.0466, -8.287, -3.2402], [4.1069, -9.4699, -1.7417], [2.0502, -10.6717, 0.0087], [2.038, -8.3007, -13.1955], [4.0818, -9.4808, -11.721], [-0.0143, -7.0875, -10.0156], [-0.0216, -4.752, -8.2329], [2.0512, -5.9139, -6.7381], [-0.0055, -7.1121, -5.0498], [-0.0104, -4.7433, -3.2501], [2.0465, -5.9186, -1.7443], [-0.0052, -7.107, -0.0082], [-0.0082, -4.7333, -13.2156], [2.0395, -5.9286, -11.7125], [-2.1588, -3.4759, -9.9149], [4.1632, -11.8265, -8.2269], [0.0276, -2.3684, -6.7427], [-2.1797, -3.5942, -5.0845], [4.0941, -11.8404, -3.2278], [-0.0006, -2.3702, -1.7661], [-2.0722, -3.5508, -0.0005], [4.0868, -11.8426, -13.2066], [-0.0141, -2.3576, -11.7328], [4.0862, -7.1255, -9.979], [-2.0259, -15.381, -8.2305], [0.0435, -16.5837, -6.7521], [4.093, -7.1057, -4.9844], [-2.0526, -15.3946, -3.2365], [0.0069, -16.5614, -1.7585], [4.1027, -7.1048, 0.0065], [-2.0597, -15.4017, -13.2135], [0.0073, -16.5894, -11.7312], [2.05, -3.5601, -9.9813], [-4.0841, -11.8495, -8.2486], [-2.0607, -12.9663, -6.7353], [2.0548, -3.5529, -4.9928], [-4.091, -11.8433, -3.26], [-2.0446, -13.0285, -1.7573], [2.0452, -3.5552, -0.0026], [-4.1042, -11.8456, -13.2327], [-2.0482, -13.0175, -11.7239], [0.0042, 0.0066, -9.9927], [-0.0124, -18.9603, -8.2492], [-4.0968, -9.4629, -6.7495], [0.0241, 0.0165, -4.967], [0.005, -18.9293, -3.2436], [-4.0956, -9.4679, -1.7642], [0.0017, 0.0047, 0.0023], [-0.0047, -18.9545, -13.2233], [-4.0834, -9.4781, -11.7284], [0.0935, -13.2126, -7.8742], [-0.0033, -11.8405, -0.7821], [2.0526, -13.0009, -4.1994], [-0.0318, -11.8355, -10.706], [2.0481, -13.0243, -14.1184], [-2.0723, -8.2698, -5.7818], [0.016, -9.4467, -9.2534], [-2.0542, -8.2901, -0.795], [0.0075, -9.4586, -4.2078], [-2.0516, -8.3037, -10.7794], [0.0007, -9.4764, -14.1861], [0.0249, -11.8599, -5.7398], [-2.09, -5.8692, -9.1921], [2.0505, -15.393, -0.8411], [-2.0403, -5.9172, -4.2231], [2.0663, -15.4248, -10.7552], [-2.0449, -5.9203, -14.1898], [2.0408, -8.2907, -5.7839], [4.0555, -9.502, -9.2027], [2.0497, -8.2947, -0.7743], [4.1112, -9.467, -4.1875], [2.0361, -8.3505, -10.7352], [4.0976, -9.472, -14.1801], [-0.0421, -4.7214, -5.7846], [2.041, -5.9313, -9.183], [-0.0099, -4.7335, -0.7878], [2.0417, -5.9257, -4.1936], [-0.0427, -4.7088, -10.7588], [2.0414, -5.9294, -14.1736], [4.1614, -11.8199, -5.7471], [-0.007, -2.3799, -9.197], [4.1111, -11.8359, -0.7793], [-0.0356, -2.3853, -4.2258], [4.0946, -11.8102, -10.7533], [-0.0098, -2.3675, -14.195], [-2.0368, -15.3914, -5.7635], [-0.0022, -16.5922, -9.2121], [-2.052, -15.3925, -0.778], [-0.0185, -16.5583, -4.2245], [-2.0494, -15.4096, -10.7659], [-0.0032, -16.582, -14.1777], [-4.0993, -11.8301, -5.7843], [-2.0382, -13.0554, -9.2189], [-4.1033, -11.8393, -0.8044], [-2.0133, -13.0556, -4.2115], [-4.105, -11.8392, -10.789], [-2.0522, -13.0366, -14.1851], [0.0197, -18.9234, -5.7795], [-4.0969, -9.4751, -9.1889], [0.0064, -18.9397, -0.793], [-4.081, -9.4303, -4.2235], [0.0034, -18.9451, -10.7821], [-4.0985, -9.4659, -14.1928]]}}}, "along c": {"the hops in one period of r²SCAN's route, each in some orientation and sense": [13, 13, 5, 6, 12, 2, 12, 6, 5], "limiting hop": {"r²SCAN": 13, "PBEsol": 13, "RPBE": 13}, "migration barrier, eV": {"r²SCAN": 0.95, "PBEsol": 1.02, "RPBE": 0.82, "spread": "0.21 eV, or 22% of their mean size"}, "each method's limiting saddle over the plain divacancy, eV": {"r²SCAN": 0.76, "PBEsol": 0.62, "RPBE": 0.59}, "activation energy, with its formation, eV": {"r²SCAN": 1.53, "PBEsol": 1.39, "RPBE": 1.09, "spread": "0.44 eV, or 33% of their mean size"}, "r²SCAN migration volume": 5.7, "rates": {"r²SCAN unstable mode, i THz": 2.4, "r²SCAN Vineyard prefactor from form 1, in the fixed cell, THz": 0.79, "prefactor with thermal expansion, as used, THz": 6.7, "prefactor in a method with another limiting hop or lowest form, from r²SCAN's vibrations of those, with thermal expansion, as used, THz": {"PBEsol": 5.0, "RPBE": 5.0}, "log10 of the passages over one such saddle each way, per second, over the number of defects in the lowest form": {"100 °C": {"r²SCAN": 0.0, "PBEsol": -1.1, "RPBE": 1.7, "spread": 2.8}, "300 °C": {"r²SCAN": 4.5, "PBEsol": 3.7, "RPBE": 5.5, "spread": 1.8}, "400 °C": {"r²SCAN": 5.7, "PBEsol": 5.0, "RPBE": 6.6, "spread": 1.6}}}, "log10 of the defect's own diffusion coefficient at 300 °C, in cm²/s": {"r²SCAN": -11.3, "PBEsol": -12.0, "RPBE": -10.2}, "limiting saddle, in r²SCAN": {"moving atoms": [{"element": "Cu", "off the straight line": 0.25, "neighbours": {"Al": "2 at 2.44, 1 at 2.57, 1 at 2.69", "Cu": "2 at 2.49, 2 at 3.05"}, "Bader charge": -0.82, "Bader volume": 18.6}], "structure": {"elements, in order": "Al80Cu53", "positions": [[0.0362, -11.9057, -8.2695], [2.076, -13.0102, -6.8485], [-0.006, -14.2123, -4.994], [0.0, -11.8387, -3.2525], [2.0464, -13.0273, -1.7484], [0.0072, -14.2046, 0.0155], [0.0177, -11.8489, -13.2092], [1.9928, -13.0582, -11.5675], [-2.0539, -10.6558, -9.965], [-2.0431, -8.284, -8.2404], [-0.0011, -9.502, -6.7521], [-2.0398, -10.6653, -5.0081], [-2.0419, -8.2833, -3.2419], [0.0024, -9.476, -1.7495], [-2.0452, -10.6522, 0.0047], [-2.0505, -8.2882, -13.2207], [-0.0085, -9.4941, -11.7195], [-4.1025, -7.1074, -9.9649], [2.0127, -15.3289, -8.2695], [-2.0769, -5.9067, -6.7521], [-4.1038, -7.0905, -5.008], [2.0524, -15.3938, -3.2525], [-2.0528, -5.9166, -1.7495], [-4.095, -7.1018, 0.0048], [2.0526, -15.3732, -13.2091], [-2.0737, -5.9169, -11.7194], [2.0332, -10.8181, -9.9018], [2.0401, -8.2853, -8.2317], [4.105, -9.4632, -6.756], [2.0536, -10.6578, -4.9969], [2.0499, -8.283, -3.2402], [4.1044, -9.4734, -1.7469], [2.0485, -10.6702, 0.0119], [2.0457, -8.2942, -13.2034], [4.0953, -9.4893, -11.7267], [-0.0081, -7.1091, -9.9876], [-0.0028, -4.747, -8.2316], [2.0657, -5.9117, -6.7486], [0.0072, -7.1002, -5.0116], [0.0041, -4.7398, -3.2402], [2.06, -5.9149, -1.7173], [0.0173, -7.0944, 0.0163], [-0.0075, -4.7378, -13.2034], [2.0305, -5.9321, -11.695], [-2.1994, -3.4867, -9.9019], [4.1029, -11.8399, -8.2589], [0.0097, -2.3698, -6.7559], [-2.0505, -3.5491, -4.9969], [4.0957, -11.844, -3.2525], [0.0005, -2.3653, -1.7469], [-2.0639, -3.5474, 0.0119], [4.0662, -11.8611, -13.2069], [-0.0177, -2.3653, -11.7267], [4.1091, -6.9569, -10.0626], [-2.0282, -15.3798, -8.346], [0.001, -16.5614, -6.7638], [4.0988, -7.0959, -5.0021], [-2.0524, -15.3936, -3.2321], [-0.0038, -16.5699, -1.7457], [4.1013, -7.1059, 0.0254], [-1.9918, -15.3591, -13.0305], [0.0831, -16.6479, -11.7511], [2.1819, -3.6193, -10.0619], [-4.0904, -11.8586, -8.2451], [-2.0371, -13.0315, -6.7639], [2.0568, -3.5588, -5.0021], [-4.0956, -11.8427, -3.2422], [-2.0467, -13.0314, -1.7457], [2.0492, -3.5518, 0.0253], [-4.1234, -11.84, -13.2257], [-2.0708, -12.9176, -11.7511], [-0.0035, -0.002, -9.9718], [-0.01, -18.926, -8.2451], [-4.1041, -9.4738, -6.7468], [0.0004, 0.0003, -4.9945], [0.0013, -18.9387, -3.2422], [-4.0986, -9.4707, -1.7497], [-0.0088, -0.0051, 0.0071], [-0.0102, -18.9642, -13.2256], [-4.1112, -9.4781, -11.7199], [0.0163, -11.8498, -5.7987], [-0.0016, -11.8392, -0.7973], [2.0449, -13.0281, -4.2326], [-0.0438, -11.8744, -10.7498], [2.046, -13.0274, -14.1358], [-2.0494, -8.2876, -5.7821], [0.0149, -9.4826, -9.1969], [-2.0429, -8.2839, -0.7924], [0.0004, -9.4658, -4.203], [-2.0611, -8.2943, -10.7792], [0.0031, -9.4657, -14.1783], [2.0512, -15.3742, -5.7986], [-2.0521, -5.9024, -9.1969], [2.0512, -15.395, -0.7973], [-2.0449, -5.9232, -4.203], [1.9999, -15.4139, -10.7498], [-2.0434, -5.9209, -14.1783], [2.0494, -8.2923, -5.7883], [4.072, -9.4472, -9.2182], [2.053, -8.2966, -0.7807], [4.1041, -9.468, -4.203], [2.0649, -8.331, -10.7391], [4.0932, -9.4773, -14.1758], [-0.0041, -4.7355, -5.7883], [2.027, -5.9339, -9.1834], [-0.0062, -4.7303, -0.7807], [2.0532, -5.9189, -4.18], [-0.0296, -4.7029, -10.7391], [2.0834, -5.9016, -14.1313], [4.1091, -11.8363, -5.8017], [0.0069, -2.4064, -9.218], [4.0992, -11.842, -0.8007], [0.005, -2.3683, -4.203], [4.1071, -11.8375, -10.7683], [-0.0084, -2.3731, -14.1757], [-2.0479, -15.3911, -5.821], [0.0334, -16.5666, -9.2089], [-2.0453, -15.3895, -0.7267], [-0.0042, -16.5764, -4.2002], [-0.9745, -14.7715, -10.6087], [0.0006, -16.5853, -14.1965], [-4.0985, -11.8413, -5.7842], [-2.0254, -13.001, -9.209], [-4.0971, -11.8385, -0.7899], [-2.0524, -13.0285, -4.2003], [-4.1193, -11.8572, -10.7684], [-2.0579, -13.0202, -14.1966], [0.0009, -18.9418, -5.7842], [-4.1035, -9.4735, -9.1831], [0.0041, -18.942, -0.7898], [-4.0946, -9.4684, -4.207], [-0.023, -18.9521, -10.7683], [-4.1069, -9.4756, -14.1805]]}}}}, "for reference, copper's vacancy, calculated alike": {"migration barrier, eV": {"r²SCAN": 0.81, "PBEsol": 0.82, "RPBE": 0.69}, "activation energy, with its formation, eV": {"r²SCAN": 1.96, "PBEsol": 2.07, "RPBE": 1.68}}, "doubts": ["Some of these results are doubtful; see the notes after them."], "notes_on_the_results": {"doubts": ["The potential's search left paths untried or unsettled that might be lower."]}, "run_times": ["r²SCAN relaxation of the crystal, and its stresses in each functional, in our DFT code (5 atoms): 95 s on 16 vCPUs (AMD EPYC).", "r²SCAN relaxation in our DFT code (135 atoms): 7 s on one H200.", "r²SCAN single point, with a search for lower electronic states, in our DFT code (135 atoms): 26 s on one H200.", "PBEsol single point, with a search for lower electronic states, in our DFT code (135 atoms): 17 s on one H200.", "RPBE single point, with a search for lower electronic states, in our DFT code (135 atoms): 14 s on one H200.", "r²SCAN vibrations in our DFT code, 2 runs (135 atoms): 13 to 18 s each on one H200.", "search for forms and paths on a learned potential (133 atoms): 4,831 s on 16 vCPUs (Intel Xeon).", "r²SCAN single points on proposed structures in our DFT code, 7 runs (133 atoms): 204 to 1,779 s each on 16 vCPUs (AMD EPYC, Intel Xeon).", "r²SCAN single points on proposed structures in our DFT code, 4 runs (133 atoms): 12 to 22 s each on one H100.", "r²SCAN relaxation in our DFT code, 12 runs (133 atoms): 57 to 298 s each on 16 vCPUs (AMD EPYC, AMD EPYC 9755, Intel Xeon).", "r²SCAN climbing-image elastic band in our DFT code, 8 runs (133 atoms): 363 to 902 s each on 16 vCPUs (AMD EPYC, Intel Xeon, Intel Xeon 6975P-C).", "r²SCAN relaxation in our DFT code, 4 runs (133 atoms): 10 to 13 s each on one H100.", "r²SCAN climbing-image elastic band in our DFT code, 8 runs (133 atoms): 22 to 35 s each on one H100.", "r²SCAN single point, with a search for lower electronic states, in our DFT code, 30 runs (133 atoms): 396 to 1,559 s each on 16 vCPUs (AMD EPYC, AMD EPYC 9755, AMD EPYC 9R45, Intel Xeon, Intel Xeon 6975P-C).", "PBEsol single point, with a search for lower electronic states, in our DFT code, 30 runs (133 atoms): 161 to 783 s each on 16 vCPUs (AMD EPYC, AMD EPYC 9755, AMD EPYC 9R45, Intel Xeon, Intel Xeon 6975P-C, Intel Xeon Platinum 8259CL).", "RPBE single point, with a search for lower electronic states, in our DFT code, 30 runs (133 atoms): 183 to 888 s each on 16 vCPUs (AMD EPYC, AMD EPYC 9755, Intel Xeon, Intel Xeon 6975P-C, Intel Xeon Platinum 8259CL, Intel Xeon Platinum 8488C).", "r²SCAN vibrations, for some of the atoms, in our DFT code, 8 runs (133 atoms): 122 to 157 s each on one H100.", "r²SCAN vibrations, for some of the atoms, in our DFT code, 13 runs (133 atoms): 2,865 to 19,629 s each on 16 vCPUs (AMD EPYC, AMD EPYC 9755, AMD EPYC 9R45, Intel Xeon, Intel Xeon 6975P-C).", "search for forms and paths on a learned potential (133 atoms): 4,260 s on 32 vCPUs (AMD EPYC)."]}